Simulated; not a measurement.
{"material": "P6₃mc CdSe(10-10) on Fm-3m MgSe(100)", "family": "junctions of semiconductors and insulators", "design": {"substrate": "MgSe", "film": "CdSe", "fit": 1}, "method": "One abrupt interface between two stoichiometric slabs in vacuum, at 0 K, with the film strained to the substrate. Indices are on the axes of each space group's standard setting. Each crystal was relaxed beforehand in r²SCAN+rVV10 in VASP. The learned potential PET-MAD ranked its faces and endings, and with D3 chose the arrangement, and but for magnetic metals and some other magnets set the film's thinning and inner displacements and each slab's far face, which DFT holds as they are. r²SCAN+rVV10 in our DFT code (PAW, 480 eV, dipole correction) relaxed up to 6 Å on each side of the interface, and the same atoms of each slab alone, for up to three pairs of endings. The values are those of the pair with the highest work of separation less the cost of its two cuts, which is the potential's less what the bare slabs gain in DFT. Band edges are those of the unstrained bulk crystals in HSE06, plus any spin–orbit shift from r²SCAN in VASP, lined up by the atoms' potentials in each slab's middle, and followed to the interface along any field there.", "check_against_measurements": {"summary": "The valence offsets were compared with published measurements on 103 pairs, whatever face was measured, and the conduction offsets on 40, many of them derived from measured gaps. They were 0.91 and 0.93 eV off (root mean square). Half of the valence offsets were within 0.38 eV, but 19 missed by over 1 eV, and the worst by 3.9 eV. Sorted afterwards, those with a face that is said to be made neutral by a partly filled plane, or with a warning of a field, did no better than predicting no change, and those with a gap of over 6 eV were about 1.2 eV off. The work and the dipole are unchecked. About a fifth of the library was added after this comparison: most of its magnets, ordered alloys and semimetals, every crystal of over 24 atoms, and those with Pr, Nd or a noble gas.", "properties": {"valence offset": {"bar": "missed, with a mean error in a change of 0.92 eV, against a bar of 0.35 and 1.76 for predicting no change", "least_change_taken_as_resolved": "0.95 eV"}, "conduction offset": {"bar": "missed, with a mean error in a change of 0.70 eV, against a bar of 0.35 and 1.42 for predicting no change", "least_change_taken_as_resolved": "0.95 eV"}}}, "known_limit": "Our DFT code often warns that a k-mesh, which is shifted off Γ, lacks the crystal's symmetry. For 107 bulk crystals with that warning, the HSE06 gaps were within 0.1 eV of VASP's. Its effect on the slabs is untested.", "warnings": ["Nothing tests how far the two crystals would react in time, or whether this interface could be grown. Other faces, endings or oxygen contents can give very different values."], "substrate": {"formula": "MgSe", "space_group": "Fm-3m", "lattice_lengths_A": [5.451, 5.451, 5.451], "face": "(100)", "cells_in_the_ending": 1, "outer_planes_before_relaxing": "MgSe, MgSe at 2.7 Å", "on_the_relaxed_bare_face": "each element's outermost atom lies at a depth of 0.0 Å for Se and 0.2 Å for Mg", "hse06_gap_eV": 2.54, "r2scan_rvv10_gap_without_spin_orbit_coupling_eV": 2.47, "spin_orbit_coupling_included": true, "bare_ionisation_energy_eV": 5.5, "bare_electron_affinity_eV": 2.96}, "film": {"formula": "CdSe", "space_group": "P6_3mc", "lattice_lengths_A": [4.328, 4.328, 7.049], "face": "(10-10)", "cells_in_the_ending": 1, "outer_planes_before_relaxing": "CdSe, CdSe at 1.2 Å", "on_the_relaxed_bare_face": "each element's outermost atom lies at a depth of 0.0 Å for Se and 0.7 Å for Cd", "note": "The lattice lengths are the unstrained crystal's, and the bare levels the strained film's.", "hse06_gap_eV": 1.46, "r2scan_rvv10_gap_without_spin_orbit_coupling_eV": 1.08, "spin_orbit_coupling_included": true, "bare_ionisation_energy_eV": 6.2, "bare_electron_affinity_eV": 4.74}, "fit": "5 cells of CdSe(10-10) on 11 of MgSe(100), with [1-21-3] along [01-3], in 163.4 Å² and 274 atoms; the film is strained by +4.5% and +2.5% in the plane and −3.5% along its normal", "values": {"valence_offset_eV": 0.02, "conduction_offset_eV": -1.06, "work_of_separation_J_per_m2": 0.53, "shortest_distance_across_A": 2.67, "interface_dipole_eV": 0.71, "alignment": "between types I and II, as the two valence edges are nearly level"}, "standard_errors": {}, "definitions": {"valence_offset_eV": "The film's valence edge less the substrate's.", "conduction_offset_eV": "The film's conduction edge less the substrate's.", "work_of_separation_J_per_m2": "The energy to part the interface into two relaxed slabs, with the film still strained.", "shortest_distance_across_A": "The shortest distance between an atom of the substrate and one of the film.", "interface_dipole_eV": "How far joining raises the film's levels against the substrate's, from where a common vacuum level puts them."}, "search": ["the learned potential PET-MAD, with D3's dispersion, relaxed 32 placings, and has a work of separation of 0.55 J/m² for this one", "MgSe ends, before relaxing and in one cell of its face, in MgSe, MgSe at 2.7 Å", "CdSe ends, before relaxing and in one cell of its face, in CdSe, CdSe at 1.2 Å"], "other_endings": [], "bonding": "shortest distance across 2.67 Å (Se–Mg, the film's atom first); contacts within 1.17 times their covalent radii and 0.7 Å of both atoms' shortest: Se–Mg 3.1 per nm² at 2.67–2.92 Å, Cd–Se 3.1 per nm² at 2.76–2.95 Å", "structure": {"cell_A": [[3.854, 7.709, 0.0], [-15.418, 11.563, 0.0], [0.0, 0.0, 51.84]], "symbols": "Mg Se Mg Se Mg Se Mg Se Mg Se Mg Se Mg Se Mg Se Mg Se Mg Se Mg Se Mg Se Mg Se Mg Se Mg Se Mg Se Mg Se Mg Se Mg Se Mg Se Mg Se Mg Se Mg Se Mg Se Mg Se Mg Se Mg Se Mg Se Mg Se Mg Se Mg Se Mg Se Mg Se Mg Se Mg Se Mg Se Mg Se Mg Se Mg Se Mg Se Mg Se Mg Se Mg Se Mg Se Mg Se Mg Se Mg Se Mg Se Mg Se Mg Se Mg Se Mg Se Mg Se Mg Se Mg Se Mg Se Mg Se Mg Se Mg Se Mg Se Mg Se Mg Se Mg Se Mg Se Mg Se Mg Se Mg Se Mg Se Mg Se Mg Se Mg Se Mg Se Mg Se Mg Se Mg Se Mg Se Mg Se Cd Se Cd Se Cd Se Cd Se Cd Se Cd Se Cd Se Cd Se Cd Se Cd Se Cd Se Cd Se Cd Se Cd Se Cd Se Cd Se Cd Se Cd Se Cd Se Cd Se Cd Se Cd Se Cd Se Cd Se Cd Se Cd Se Cd Se Cd Se Cd Se Cd Se Cd Se Cd Se Cd Se Cd Se Cd Se Cd Se Cd Se Cd Se Cd Se Cd Se Cd Se Cd Se Cd Se Cd Se Cd Se Cd Se Cd Se Cd Se Cd Se Cd Se Cd Se Cd Se Cd Se Cd Se Cd Se Cd Se Cd Se Cd Se Cd Se Cd Se", "substrate_atoms": 154, "positions_from_the_learned_potential_A": [[-11.56, 15.41, 6.95], [-9.63, 13.48, 6.74], [-9.64, 13.49, 9.48], [-11.56, 15.42, 9.58], [-11.56, 15.42, 12.27], [-9.64, 13.49, 12.27], [-9.64, 13.49, 15.0], [-11.56, 15.42, 15.0], [-11.56, 15.42, 17.72], [-9.64, 13.49, 17.72], [-9.64, 13.47, 20.42], [-11.55, 15.43, 20.37], [-11.64, 11.54, 23.24], [-9.56, 13.55, 23.25], [-15.41, 11.56, 6.95], [-9.63, 17.34, 6.74], [-9.64, 17.35, 9.48], [3.85, 7.71, 9.58], [-11.56, 19.27, 12.27], [-9.64, 17.34, 12.27], [-9.64, 17.34, 15.0], [-11.56, 19.27, 15.0], [-11.56, 19.27, 17.72], [-9.64, 17.34, 17.72], [-9.61, 17.36, 20.49], [3.83, 7.72, 20.4], [-11.54, 15.39, 22.92], [-9.68, 17.29, 23.21], [-7.7, 11.56, 6.95], [-5.78, 9.63, 6.74], [-5.78, 9.64, 9.48], [-7.71, 11.56, 9.58], [-7.71, 11.56, 12.27], [-5.78, 9.64, 12.27], [-5.78, 9.64, 15.0], [-7.71, 11.56, 15.0], [-7.71, 11.56, 17.72], [-5.78, 9.64, 17.72], [-5.8, 9.62, 20.46], [-7.7, 11.56, 20.39], [-7.95, 7.73, 23.28], [-5.89, 9.6, 23.41], [-7.7, 15.41, 6.95], [-5.78, 13.48, 6.74], [-5.78, 13.49, 9.48], [-7.71, 15.42, 9.58], [-7.71, 15.42, 12.27], [-5.78, 13.49, 12.27], [-5.78, 13.49, 15.0], [-7.71, 15.42, 15.0], [-7.71, 15.42, 17.72], [-5.78, 13.49, 17.72], [-5.75, 13.48, 20.48], [-7.72, 15.4, 20.39], [-7.71, 11.56, 22.99], [-5.85, 13.44, 23.16], [-11.56, 11.56, 6.95], [-9.63, 9.63, 6.74], [-9.64, 9.64, 9.48], [-11.56, 11.56, 9.58], [-11.56, 11.56, 12.27], [-9.64, 9.64, 12.27], [-9.64, 9.64, 15.0], [-11.56, 11.56, 15.0], [-11.56, 11.56, 17.72], [-9.64, 9.64, 17.72], [-9.65, 9.66, 20.43], [-11.56, 11.59, 20.43], [-7.66, 15.46, 23.0], [-9.69, 9.73, 23.07], [-3.85, 7.71, 6.95], [-1.92, 5.77, 6.74], [-1.93, 5.78, 9.48], [-3.86, 7.71, 9.58], [-3.85, 7.71, 12.27], [-1.93, 5.78, 12.27], [-1.93, 5.78, 15.0], [-3.85, 7.71, 15.0], [-3.85, 7.71, 17.72], [-1.93, 5.78, 17.72], [-1.88, 5.78, 20.52], [-3.88, 7.71, 20.43], [-3.83, 3.85, 22.99], [-1.96, 5.72, 23.22], [-3.85, 11.56, 6.95], [-1.92, 9.63, 6.74], [-1.93, 9.64, 9.48], [-3.86, 11.56, 9.58], [-3.85, 11.56, 12.27], [-1.93, 9.64, 12.27], [-1.93, 9.64, 15.0], [-3.85, 11.56, 15.0], [-3.85, 11.56, 17.72], [-1.93, 9.64, 17.72], [-1.94, 9.64, 20.47], [-3.87, 11.55, 20.51], [-3.79, 7.72, 23.04], [-1.95, 9.68, 23.12], [-7.7, 7.71, 6.95], [-5.78, 5.77, 6.74], [-5.78, 5.78, 9.48], [-7.71, 7.71, 9.58], [-7.71, 7.71, 12.27], [-5.78, 5.78, 12.27], [-5.78, 5.78, 15.0], [-7.71, 7.71, 15.0], [-7.71, 7.71, 17.72], [-5.78, 5.78, 17.72], [-5.81, 5.78, 20.46], [-7.69, 7.7, 20.5], [-3.86, 11.57, 23.33], [-5.7, 5.85, 23.3], [0.01, 3.85, 6.95], [-13.48, 13.48, 6.74], [-13.49, 13.49, 9.48], [-0.0, 3.85, 9.58], [0.0, 3.85, 12.27], [-13.49, 13.49, 12.27], [-13.49, 13.49, 15.0], [0.0, 3.85, 15.0], [0.0, 3.85, 17.72], [-13.49, 13.49, 17.72], [-13.49, 13.5, 20.45], [0.0, 3.86, 20.51], [-15.34, 11.6, 23.01], [-13.45, 13.49, 23.1], [0.01, 7.71, 6.95], [1.93, 5.77, 6.74], [1.93, 5.78, 9.48], [-0.0, 7.71, 9.58], [0.0, 7.71, 12.27], [1.93, 5.78, 12.27], [1.93, 5.78, 15.0], [0.0, 7.71, 15.0], [0.0, 7.71, 17.72], [1.93, 5.78, 17.72], [1.91, 5.8, 20.48], [0.03, 7.71, 20.52], [0.12, 3.87, 23.37], [2.06, 5.85, 23.29], [-3.85, 3.85, 6.95], [-1.92, 1.92, 6.74], [-1.93, 1.93, 9.48], [-3.86, 3.85, 9.58], [-3.85, 3.85, 12.27], [-1.93, 1.93, 12.27], [-1.93, 1.93, 15.0], [-3.85, 3.85, 15.0], [-3.85, 3.85, 17.72], [-1.93, 1.93, 17.72], [-1.92, 1.94, 20.46], [-3.85, 3.86, 20.4], [-0.14, 7.7, 23.31], [-1.9, 1.94, 23.35], [-2.08, 7.11, 44.38], [-4.14, 5.81, 45.1], [-3.6, 3.51, 43.9], [-2.1, 9.72, 43.9], [-2.87, 9.25, 41.37], [-5.14, 7.82, 41.36], [-4.77, 5.41, 40.24], [-3.2, 11.68, 40.29], [-1.69, 7.34, 37.8], [-3.97, 5.9, 37.75], [-3.62, 3.48, 36.62], [-2.04, 9.75, 36.67], [-2.84, 9.27, 34.18], [-5.13, 7.83, 34.14], [-4.77, 5.41, 33.01], [-3.2, 11.68, 33.05], [-1.69, 7.34, 30.57], [-3.97, 5.9, 30.52], [-3.63, 3.49, 29.4], [-2.03, 9.75, 29.49], [-2.61, 9.22, 26.96], [-4.94, 7.8, 26.98], [-5.23, 5.37, 25.99], [-3.48, 11.53, 25.98], [-4.39, 10.96, 44.38], [-6.45, 9.66, 45.1], [-5.92, 7.36, 43.9], [-4.41, 13.57, 43.9], [-5.18, 13.11, 41.37], [-7.45, 11.67, 41.36], [-7.08, 9.27, 40.24], [-9.36, 7.83, 40.29], [-4.0, 11.19, 37.8], [-6.28, 9.75, 37.75], [-5.93, 7.34, 36.62], [-4.35, 13.61, 36.67], [-5.16, 13.12, 34.18], [-7.44, 11.68, 34.14], [-7.08, 9.27, 33.01], [-9.36, 7.83, 33.05], [-4.0, 11.19, 30.57], [-6.28, 9.75, 30.52], [-5.91, 7.35, 29.42], [-4.31, 13.63, 29.56], [-5.14, 13.26, 27.08], [-7.45, 11.89, 26.89], [-6.79, 9.45, 26.07], [-8.98, 7.93, 25.99], [-6.7, 14.82, 44.38], [-8.77, 13.52, 45.1], [-8.23, 11.22, 43.9], [-10.58, 9.72, 43.9], [-11.35, 9.25, 41.37], [-9.77, 15.53, 41.36], [-9.4, 13.12, 40.24], [-11.68, 11.68, 40.29], [-6.31, 15.05, 37.8], [-8.59, 13.61, 37.75], [-8.24, 11.19, 36.62], [-10.52, 9.75, 36.67], [-11.32, 9.27, 34.18], [-9.75, 15.54, 34.14], [-9.4, 13.12, 33.01], [-11.68, 11.68, 33.05], [-6.31, 15.05, 30.57], [-8.59, 13.61, 30.52], [-8.25, 11.19, 29.37], [-10.53, 9.74, 29.44], [-11.15, 9.23, 26.9], [-9.86, 15.7, 26.82], [-9.61, 13.2, 26.01], [-11.67, 11.61, 25.89], [-12.87, 10.96, 44.38], [-11.08, 17.37, 45.1], [-10.54, 15.07, 43.9], [-12.89, 13.57, 43.9], [-13.66, 13.11, 41.37], [3.34, 7.82, 41.36], [-11.71, 16.98, 40.24], [1.43, 3.97, 40.29], [-12.48, 11.19, 37.8], [-10.91, 17.46, 37.75], [-10.55, 15.05, 36.62], [-12.83, 13.61, 36.67], [-13.64, 13.12, 34.18], [3.35, 7.83, 34.14], [-11.71, 16.98, 33.01], [1.43, 3.97, 33.05], [-12.48, 11.19, 30.57], [-10.91, 17.46, 30.52], [-10.51, 15.07, 29.34], [-12.8, 13.62, 29.48], [-13.58, 13.01, 27.03], [3.39, 7.74, 26.9], [-12.28, 16.83, 25.98], [0.98, 3.76, 26.01], [0.24, 3.25, 44.38], [-1.83, 1.95, 45.1], [2.56, 7.36, 43.9], [0.22, 5.87, 43.9], [-0.55, 5.4, 41.37], [-2.83, 3.96, 41.36], [1.4, 9.27, 40.24], [-0.88, 7.83, 40.29], [0.62, 3.48, 37.8], [-1.66, 2.05, 37.75], [2.55, 7.34, 36.62], [0.27, 5.9, 36.67], [-0.53, 5.41, 34.18], [-2.81, 3.97, 34.14], [1.4, 9.27, 33.01], [-0.88, 7.83, 33.05], [0.62, 3.48, 30.57], [-1.66, 2.05, 30.52], [2.56, 7.34, 29.42], [0.29, 5.91, 29.55], [-0.67, 5.48, 27.12], [-2.99, 4.12, 26.88], [1.51, 9.4, 26.06], [-0.61, 7.83, 25.96]], "relaxed_positions_A": [[-11.56, 15.41, 6.95], [-9.63, 13.48, 6.74], [-9.64, 13.49, 9.48], [-11.56, 15.42, 9.58], [-11.56, 15.42, 12.27], [-9.64, 13.49, 12.27], [-9.64, 13.49, 15.0], [-11.56, 15.42, 15.0], [-11.56, 15.42, 17.72], [-9.64, 13.49, 17.72], [-9.64, 13.47, 20.43], [-11.55, 15.43, 20.37], [-11.64, 11.53, 23.24], [-9.56, 13.55, 23.26], [-15.41, 11.56, 6.95], [-9.63, 17.34, 6.74], [-9.64, 17.35, 9.48], [3.85, 7.71, 9.58], [-11.56, 19.27, 12.27], [-9.64, 17.34, 12.27], [-9.64, 17.34, 15.0], [-11.56, 19.27, 15.0], [-11.56, 19.27, 17.72], [-9.64, 17.34, 17.72], [-9.62, 17.36, 20.5], [3.83, 7.72, 20.41], [-11.55, 15.38, 22.93], [-9.69, 17.29, 23.22], [-7.7, 11.56, 6.95], [-5.78, 9.63, 6.74], [-5.78, 9.64, 9.48], [-7.71, 11.56, 9.58], [-7.71, 11.56, 12.27], [-5.78, 9.64, 12.27], [-5.78, 9.64, 15.0], [-7.71, 11.56, 15.0], [-7.71, 11.56, 17.72], [-5.78, 9.64, 17.72], [-5.8, 9.62, 20.47], [-7.7, 11.56, 20.39], [-7.95, 7.71, 23.28], [-5.89, 9.59, 23.42], [-7.7, 15.41, 6.95], [-5.78, 13.48, 6.74], [-5.78, 13.49, 9.48], [-7.71, 15.42, 9.58], [-7.71, 15.42, 12.27], [-5.78, 13.49, 12.27], [-5.78, 13.49, 15.0], [-7.71, 15.42, 15.0], [-7.71, 15.42, 17.72], [-5.78, 13.49, 17.72], [-5.76, 13.48, 20.49], [-7.72, 15.4, 20.4], [-7.72, 11.55, 22.99], [-5.85, 13.43, 23.17], [-11.56, 11.56, 6.95], [-9.63, 9.63, 6.74], [-9.64, 9.64, 9.48], [-11.56, 11.56, 9.58], [-11.56, 11.56, 12.27], [-9.64, 9.64, 12.27], [-9.64, 9.64, 15.0], [-11.56, 11.56, 15.0], [-11.56, 11.56, 17.72], [-9.64, 9.64, 17.72], [-9.65, 9.65, 20.44], [-11.56, 11.59, 20.44], [-7.66, 15.47, 23.01], [-9.69, 9.73, 23.08], [-3.85, 7.71, 6.95], [-1.92, 5.77, 6.74], [-1.93, 5.78, 9.48], [-3.86, 7.71, 9.58], [-3.85, 7.71, 12.27], [-1.93, 5.78, 12.27], [-1.93, 5.78, 15.0], [-3.85, 7.71, 15.0], [-3.85, 7.71, 17.72], [-1.93, 5.78, 17.72], [-1.89, 5.77, 20.53], [-3.88, 7.71, 20.43], [-3.84, 3.84, 23.0], [-1.96, 5.72, 23.23], [-3.85, 11.56, 6.95], [-1.92, 9.63, 6.74], [-1.93, 9.64, 9.48], [-3.86, 11.56, 9.58], [-3.85, 11.56, 12.27], [-1.93, 9.64, 12.27], [-1.93, 9.64, 15.0], [-3.85, 11.56, 15.0], [-3.85, 11.56, 17.72], [-1.93, 9.64, 17.72], [-1.93, 9.64, 20.48], [-3.87, 11.55, 20.51], [-3.79, 7.72, 23.05], [-1.95, 9.68, 23.13], [-7.7, 7.71, 6.95], [-5.78, 5.77, 6.74], [-5.78, 5.78, 9.48], [-7.71, 7.71, 9.58], [-7.71, 7.71, 12.27], [-5.78, 5.78, 12.27], [-5.78, 5.78, 15.0], [-7.71, 7.71, 15.0], [-7.71, 7.71, 17.72], [-5.78, 5.78, 17.72], [-5.81, 5.78, 20.47], [-7.69, 7.7, 20.5], [-3.87, 11.57, 23.34], [-5.7, 5.85, 23.3], [0.01, 3.85, 6.95], [-13.48, 13.48, 6.74], [-13.49, 13.49, 9.48], [-0.0, 3.85, 9.58], [0.0, 3.85, 12.27], [-13.49, 13.49, 12.27], [-13.49, 13.49, 15.0], [0.0, 3.85, 15.0], [0.0, 3.85, 17.72], [-13.49, 13.49, 17.72], [-13.49, 13.49, 20.45], [0.0, 3.86, 20.51], [-15.34, 11.6, 23.02], [-13.45, 13.49, 23.1], [0.01, 7.71, 6.95], [1.93, 5.77, 6.74], [1.93, 5.78, 9.48], [-0.0, 7.71, 9.58], [0.0, 7.71, 12.27], [1.93, 5.78, 12.27], [1.93, 5.78, 15.0], [0.0, 7.71, 15.0], [0.0, 7.71, 17.72], [1.93, 5.78, 17.72], [1.92, 5.79, 20.48], [0.03, 7.71, 20.52], [0.12, 3.87, 23.39], [2.06, 5.85, 23.29], [-3.85, 3.85, 6.95], [-1.92, 1.92, 6.74], [-1.93, 1.93, 9.48], [-3.86, 3.85, 9.58], [-3.85, 3.85, 12.27], [-1.93, 1.93, 12.27], [-1.93, 1.93, 15.0], [-3.85, 3.85, 15.0], [-3.85, 3.85, 17.72], [-1.93, 1.93, 17.72], [-1.92, 1.94, 20.46], [-3.85, 3.86, 20.4], [-0.14, 7.69, 23.32], [-1.9, 1.94, 23.36], [-2.07, 7.11, 44.38], [-4.14, 5.81, 45.1], [-3.6, 3.51, 43.89], [-2.09, 9.73, 43.9], [-2.86, 9.26, 41.37], [-5.14, 7.82, 41.36], [-4.77, 5.42, 40.24], [-3.19, 11.69, 40.28], [-1.68, 7.35, 37.8], [-3.96, 5.91, 37.75], [-3.61, 3.49, 36.62], [-2.04, 9.76, 36.67], [-2.84, 9.27, 34.18], [-5.12, 7.83, 34.14], [-4.77, 5.42, 33.01], [-3.19, 11.69, 33.05], [-1.68, 7.35, 30.57], [-3.96, 5.91, 30.52], [-3.63, 3.49, 29.41], [-2.02, 9.76, 29.5], [-2.63, 9.22, 26.96], [-4.95, 7.81, 26.98], [-5.21, 5.37, 25.99], [-3.48, 11.54, 25.99], [-4.39, 10.97, 44.38], [-6.45, 9.67, 45.1], [-5.91, 7.37, 43.89], [-4.41, 13.58, 43.9], [-5.17, 13.12, 41.37], [-7.45, 11.68, 41.36], [-7.08, 9.27, 40.24], [-9.36, 7.83, 40.28], [-4.0, 11.2, 37.8], [-6.28, 9.76, 37.75], [-5.92, 7.35, 36.62], [-4.35, 13.62, 36.67], [-5.15, 13.13, 34.18], [-7.43, 11.69, 34.14], [-7.08, 9.27, 33.01], [-9.36, 7.83, 33.05], [-4.0, 11.2, 30.57], [-6.28, 9.76, 30.52], [-5.91, 7.36, 29.43], [-4.3, 13.63, 29.57], [-5.15, 13.26, 27.09], [-7.45, 11.88, 26.9], [-6.81, 9.44, 26.07], [-9.0, 7.93, 26.0], [-6.7, 14.82, 44.38], [-8.76, 13.52, 45.1], [-8.22, 11.22, 43.89], [-10.57, 9.73, 43.9], [-11.34, 9.26, 41.37], [-9.76, 15.53, 41.36], [-9.39, 13.13, 40.24], [-11.67, 11.69, 40.28], [-6.31, 15.05, 37.8], [-8.59, 13.61, 37.75], [-8.24, 11.2, 36.62], [-10.52, 9.76, 36.67], [-11.32, 9.27, 34.18], [-9.75, 15.54, 34.14], [-9.39, 13.13, 33.01], [-11.67, 11.69, 33.05], [-6.31, 15.05, 30.57], [-8.59, 13.61, 30.52], [-8.25, 11.19, 29.38], [-10.52, 9.74, 29.45], [-11.17, 9.23, 26.91], [-9.86, 15.7, 26.83], [-9.6, 13.21, 26.01], [-11.67, 11.62, 25.91], [-12.87, 10.97, 44.38], [-11.08, 17.38, 45.1], [-10.54, 15.08, 43.89], [-12.89, 13.58, 43.9], [-13.65, 13.12, 41.37], [3.34, 7.82, 41.36], [-11.71, 16.98, 40.24], [1.43, 3.98, 40.28], [-12.48, 11.2, 37.8], [-10.9, 17.47, 37.75], [-10.55, 15.05, 36.62], [-12.83, 13.62, 36.67], [-13.63, 13.13, 34.18], [3.36, 7.83, 34.14], [-11.71, 16.98, 33.01], [1.43, 3.98, 33.05], [-12.48, 11.2, 30.57], [-10.9, 17.47, 30.52], [-10.52, 15.08, 29.35], [-12.8, 13.63, 29.49], [-13.6, 13.01, 27.04], [3.39, 7.75, 26.91], [-12.26, 16.84, 25.97], [1.0, 3.76, 26.03], [0.24, 3.26, 44.38], [-1.82, 1.96, 45.1], [2.57, 7.37, 43.89], [0.22, 5.87, 43.9], [-0.55, 5.41, 41.37], [-2.82, 3.97, 41.36], [1.4, 9.27, 40.24], [-0.88, 7.83, 40.28], [0.63, 3.49, 37.8], [-1.65, 2.05, 37.75], [2.56, 7.35, 36.62], [0.28, 5.91, 36.67], [-0.53, 5.42, 34.18], [-2.81, 3.98, 34.14], [1.4, 9.27, 33.01], [-0.88, 7.83, 33.05], [0.63, 3.49, 30.57], [-1.65, 2.05, 30.52], [2.55, 7.35, 29.43], [0.29, 5.92, 29.55], [-0.67, 5.48, 27.13], [-2.98, 4.12, 26.89], [1.5, 9.4, 26.07], [-0.62, 7.84, 25.98]], "largest_force_eV_per_A": 0.01}, "run_times": ["structure search with the learned potential PET-MAD and D3 (274 atoms): 313 s on 16 vCPUs (AMD EPYC).", "r²SCAN+rVV10 potentials and edges of a bulk crystal in our DFT code, 2 runs (2 to 4 atoms): 5 to 6 s each on 16 vCPUs (AMD EPYC).", "HSE06 band edges of a bulk crystal in our DFT code, 2 runs (2 to 4 atoms): 6 to 26 s each on 16 vCPUs (AMD EPYC, Intel Xeon).", "r²SCAN+rVV10 relaxation of a slab in our DFT code, 3 runs (120 to 274 atoms): 169 to 2,007 s each on 16 vCPUs (Intel Xeon).", "r²SCAN+rVV10 single point of a slab in our DFT code (274 atoms): 421 s on 60 vCPUs (Intel Xeon).", "r²SCAN+rVV10 single point of a slab in our DFT code, 2 runs (120 to 154 atoms): 245 to 320 s each on 16 vCPUs (Intel Xeon)."]}